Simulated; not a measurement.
{"series": "Cu2Al3 (D513) with any excess held in solution", "what_changes": "the composition", "about": "These values are gathered from the members' own records, and the series may have further members that aren't given here. A pair of members is compared in the methods that have both. The methods disagree on it if two put it in opposite orders, each by more than any stated margin, and it's otherwise too close to tell if one is within that margin. Signs are counted likewise. A percentage is null where the mean size is within the margin. Agreement between methods doesn't show that they're right.", "quantities": [{"quantity": "the activation energy for carrying Al through the bulk, in the direction where it's least, in eV", "methods_and_checks": ["Plane-wave DFT, on the structures of each member's meta-GGA, which began from a learned potential's search. PBEsol and RPBE are single points. An activation energy is the slope of the net transport's Arrhenius plot at 300 °C, with dilute defects in equilibrium, and includes their formation. In a compound a tracer's can be lower. This method missed its lab check. The main method differed from the measured values of 12 energies of vacancies' formation and migration by 12% on average; 5 elements' activation energies of self-diffusion by 3% on average; 5 elements' diffusion coefficients at high temperatures by a factor of 6.9 on average (all too low); 7 tracers' activation energies in compounds by 27% on average (5 too high); and 4 tracers' diffusion coefficients in compounds by a factor of 110 on average (all too low). Those are in Al, Co, Cu, Mo, MoSi2, Ni2Si, Ni3Al, NiAl, TiAl and W, and we found no firm value for Ru, Rh or Ir. Only the compounds' tracers were outside our limits. Compounds were taken as exactly stoichiometric, though a slight excess of one element can move their energies by more than these misses."], "members": [{"member": "0.2 at.% more Cu", "note": "For the divacancy: The potential's search left paths untried or unsettled that might be lower. In RPBE one defect would take over 5% of the sites (0.2 at.% more Cu) at some temperature up to 400 °C, so the dilute model gives no values there.", "r²SCAN": 1.23, "PBEsol": 1.17}, {"member": "stoichiometric", "note": "For the divacancy: The potential's search left paths untried or unsettled that might be lower. In RPBE one defect would take over 5% of the sites (stoichiometric) at some temperature up to 400 °C, so the dilute model gives no values there.", "r²SCAN": 1.29, "PBEsol": 1.18}, {"member": "0.2 at.% more Al", "note": "For the divacancy: The potential's search left paths untried or unsettled that might be lower. In RPBE one defect would take over 5% of the sites (0.2 at.% more Al) at some temperature up to 400 °C, so the dilute model gives no values there.", "r²SCAN": 1.38, "PBEsol": 1.2}], "agreement": {"margin": 0.05, "PBEsol against r²SCAN": {"on_each_member's_sign": {"agree": 3, "disagree": 0}, "on_each_pair's_order": {"agree": 0, "disagree": 0, "too_close_to_tell": 3}, "mean_difference": -0.117, "mean_absolute_difference_as_percent_of_the_mean_size": 9.0, "mean_absolute_difference_in_changes_between_members_as_percent_of_their_mean_size": 80.0}}}, {"quantity": "the activation energy for carrying Cu through the bulk, in the direction where it's least, in eV", "methods_and_checks": ["Plane-wave DFT, on the structures of each member's meta-GGA, which began from a learned potential's search. PBEsol and RPBE are single points. An activation energy is the slope of the net transport's Arrhenius plot at 300 °C, with dilute defects in equilibrium, and includes their formation. In a compound a tracer's can be lower. This method missed its lab check. The main method differed from the measured values of 12 energies of vacancies' formation and migration by 12% on average; 5 elements' activation energies of self-diffusion by 3% on average; 5 elements' diffusion coefficients at high temperatures by a factor of 6.9 on average (all too low); 7 tracers' activation energies in compounds by 27% on average (5 too high); and 4 tracers' diffusion coefficients in compounds by a factor of 110 on average (all too low). Those are in Al, Co, Cu, Mo, MoSi2, Ni2Si, Ni3Al, NiAl, TiAl and W, and we found no firm value for Ru, Rh or Ir. Only the compounds' tracers were outside our limits. Compounds were taken as exactly stoichiometric, though a slight excess of one element can move their energies by more than these misses."], "members": [{"member": "0.2 at.% more Cu", "note": "For the divacancy: The potential's search left paths untried or unsettled that might be lower. In RPBE one defect would take over 5% of the sites (0.2 at.% more Cu) at some temperature up to 400 °C, so the dilute model gives no values there.", "r²SCAN": 1.53, "PBEsol": 1.32}, {"member": "stoichiometric", "note": "For the divacancy: The potential's search left paths untried or unsettled that might be lower. In RPBE one defect would take over 5% of the sites (stoichiometric) at some temperature up to 400 °C, so the dilute model gives no values there.", "r²SCAN": 1.52, "PBEsol": 1.32}, {"member": "0.2 at.% more Al", "note": "For the divacancy: The potential's search left paths untried or unsettled that might be lower. In RPBE one defect would take over 5% of the sites (0.2 at.% more Al) at some temperature up to 400 °C, so the dilute model gives no values there.", "r²SCAN": 1.47, "PBEsol": 1.31}], "agreement": {"margin": 0.05, "PBEsol against r²SCAN": {"on_each_member's_sign": {"agree": 3, "disagree": 0}, "on_each_pair's_order": {"agree": 0, "disagree": 0, "too_close_to_tell": 3}, "mean_difference": -0.19, "mean_absolute_difference_as_percent_of_the_mean_size": 12.6, "mean_absolute_difference_in_changes_between_members_as_percent_of_their_mean_size": null}}}, {"quantity": "the activation energy for carrying whole formula units through the bulk, in the direction where it's least, in eV", "methods_and_checks": ["Plane-wave DFT, on the structures of each member's meta-GGA, which began from a learned potential's search. PBEsol and RPBE are single points. An activation energy is the slope of the net transport's Arrhenius plot at 300 °C, with dilute defects in equilibrium, and includes their formation. In a compound a tracer's can be lower. This method missed its lab check. The main method differed from the measured values of 12 energies of vacancies' formation and migration by 12% on average; 5 elements' activation energies of self-diffusion by 3% on average; 5 elements' diffusion coefficients at high temperatures by a factor of 6.9 on average (all too low); 7 tracers' activation energies in compounds by 27% on average (5 too high); and 4 tracers' diffusion coefficients in compounds by a factor of 110 on average (all too low). Those are in Al, Co, Cu, Mo, MoSi2, Ni2Si, Ni3Al, NiAl, TiAl and W, and we found no firm value for Ru, Rh or Ir. Only the compounds' tracers were outside our limits. Compounds were taken as exactly stoichiometric, though a slight excess of one element can move their energies by more than these misses."], "members": [{"member": "0.2 at.% more Cu", "note": "For the divacancy: The potential's search left paths untried or unsettled that might be lower. In RPBE one defect would take over 5% of the sites (0.2 at.% more Cu) at some temperature up to 400 °C, so the dilute model gives no values there.", "r²SCAN": 1.53, "PBEsol": 1.31}, {"member": "stoichiometric", "note": "For the divacancy: The potential's search left paths untried or unsettled that might be lower. In RPBE one defect would take over 5% of the sites (stoichiometric) at some temperature up to 400 °C, so the dilute model gives no values there.", "r²SCAN": 1.51, "PBEsol": 1.31}, {"member": "0.2 at.% more Al", "note": "For the divacancy: The potential's search left paths untried or unsettled that might be lower. In RPBE one defect would take over 5% of the sites (0.2 at.% more Al) at some temperature up to 400 °C, so the dilute model gives no values there.", "r²SCAN": 1.47, "PBEsol": 1.3}], "agreement": {"margin": 0.05, "PBEsol against r²SCAN": {"on_each_member's_sign": {"agree": 3, "disagree": 0}, "on_each_pair's_order": {"agree": 0, "disagree": 0, "too_close_to_tell": 3}, "mean_difference": -0.197, "mean_absolute_difference_as_percent_of_the_mean_size": 13.1, "mean_absolute_difference_in_changes_between_members_as_percent_of_their_mean_size": null}}}]}